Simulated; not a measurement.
{"subject": "Diffusion of Cu's own atoms along the coincidence interface of Cu(111) with O-terminated α-quartz SiO2(0001)", "series": ["Solutes and the host's own atoms diffusing along the coincidence interface of Cu(111) with O-terminated α-quartz SiO2(0001), in which the moving element changes", "Diffusion of the host's own atoms along interfaces of Cu (fcc), in which the liner or cap changes"], "method": "Plane-wave PAW r²SCAN, at a cutoff of 540 eV, with no spin–orbit coupling, zero-point energy, tunnelling or entropy. The periodic cell has 138 sites and one defect, 8.8 Å from its images. Its size is fixed, as are the atoms at its second interface, 14.3 Å away through the Cu and 10.8 Å on the other side. The perfect crystal's cell has 108 sites, and meshes that are about as dense. A learned potential proposed the defect's forms and the hops between them, some of several atoms at once, from 4.5 Å into the Cu, where heights are negative, to 1.0 Å beyond the interface. An optimiser of ours then relaxed on r²SCAN's forces the forms that might be lowest, and the forms and saddles of the lowest routes, aiming at 0.03 eV/Å, on 6 k-points and with a Gaussian smearing of 0.25 eV. Those runs had no spin. Each relaxed hop was traced from end to end, in steps that move no atom by more than about 1 Å, so a short one may have no points but its ends and its top. No frequencies were calculated. Each energy is a single point on 36 k-points, with a search for lower electronic states, extrapolated from a smearing of 0.15 eV. There the program solves a few k-points and interpolates to the rest, and the search's trials take a coarser mesh. The other methods are such single points on r²SCAN's deciding structures, on 36 k-points, scaled to their own volume of Cu: PBEsol (510 eV, lengths × 0.9964) and RPBE (510 eV, lengths × 1.0269). Lengths, charges and moments are r²SCAN's. A route is a chain of hops that carries the defect on without end, at least partly along the named direction, and its migration barrier is its highest point over that defect's lowest form. An activation energy adds the cost of forming that defect, with the host's atoms taken from or given to the perfect crystal.", "known_errors": "In random cases without a gap, a second search, twice as hard and on another potential, changed the easiest direction's value by 0.03 eV on average (2% of the mean value), and by over 0.1 eV in 4 of 32, and the other direction's by 0.02 eV on average (1% of the mean value), and by over 0.1 eV in 3 of 32. In tests, mostly of metals' grain boundaries, a new search in a cell of about twice the area changed the easiest direction's value by 0.15 eV on average (8% of the mean value), and by over 0.1 eV in 7 of 12, and the other direction's by 0.13 eV on average (6% of the mean value), and by over 0.1 eV in 3 of 11. One ordered boundary or interface at 0 K isn't a real one, which is more disordered and has many routes.", "lab_check": "This sort missed its lab check, of activation energies along wires' interfaces. Differences between liners or caps were off by 0.39 eV, or 128% of their measured size. Real liners and caps are often amorphous, and ours are crystals.", "clean_interface": {"method": "r²SCAN", "surface_cells_of_wire_and_partner": [4, 1], "angle_between_their_shortest_lattice_vectors_deg": 0.0, "wire_strain_percent": 0, "partner_principal_strains_percent": [2.8, 2.8], "wire_thickness_A": 14.3, "partner_thickness_A": 10.9, "wire_atoms_in_a_full_layer": 12, "wire_atoms_added_at_the_interface": 3, "wires_outer_layers": [{"atoms": 3, "spacing_from_the_partners_first_layer_A": 0.12}, {"atoms": 12, "spacing_from_the_partners_first_layer_A": 2.1}], "pairs_across_the_interface": {"Cu-O": {"shortest_A": 1.81, "within_2.38_A": {"pairs_per_nm2": 18.1, "mean_A": 1.93}}, "Cu-Si": {"shortest_A": 2.73, "within_2.92_A": {"pairs_per_nm2": 9.0, "mean_A": 2.76}}}, "work_of_separation_J_m2": 4.25, "parted_face": "The faces keep the interface's own arrangement or number of atoms, so they aren't both perfect.", "work_of_adhesion_against_a_perfect_face_J_m2": 3.77, "work_of_parting_one_layer_within_the_wire_J_m2": 3.17, "bonds_that_the_partners_bare_face_formed_A": {"O-O": [1.61, 1.61, 1.61]}, "found_by": "learned potentials' searches over translations and the number of the wire's atoms, with the lowest forms relaxed in r²SCAN. The orientation and termination were chosen, and the interface was kept sharp."}, "doubts": ["Some of these results are doubtful; see the notes after them."], "in_the_perfect_crystal": [{"defect": "the Cu vacancy", "searched": {"PET-MAD": {"starts": 5, "forms": 1, "paths": 1}, "r²SCAN": {"forms": 1, "paths": 1}}, "forms": [{"form": "A", "emptiest_Cu_site_before_it_was_emptied": {"neighbours_A": {"Cu": [2.53, 2.53, 2.53, 2.53, 2.53, 2.53, 2.53, 2.53, 2.53, 2.53, 2.53, 2.53]}, "next_atom_beyond_those_A": 3.58, "Voronoi_volume_A3": 11.4}, "nearest_atom_to_that_site_now_A": 2.5, "over_the_lowest_form_eV": {"r²SCAN": 0.0}}], "formation_energy_eV": {"r²SCAN": 1.16, "PBEsol": 1.26, "RPBE": 1.01}, "main_hops": [{"hop": 1, "between_forms": ["A", "A"], "atoms_that_move_A": [["Cu", 2.47]], "Cu_at_the_top": {"neighbours_A": {"Cu": [2.34, 2.34, 2.34, 2.34, 2.71, 2.72, 2.72, 2.72]}, "next_atom_beyond_those_A": 3.31, "Voronoi_volume_A3": 14.4, "Bader_charge_e": 0.08}, "top_over_its_two_ends_eV": {"r²SCAN": [0.8, 0.8]}, "top_over_the_lowest_form_eV": {"r²SCAN": 0.8}}], "lowest_route_in_any_direction": {"hops_in_a_repeat": 1, "repeat_A": 2.53, "highest_hop": 1, "migration_barrier_eV": {"r²SCAN": 0.8, "PBEsol": 0.81, "RPBE": 0.69}}}, {"defect": "the Cu interstitial", "searched": {"PET-MAD": {"starts": 36, "forms": 2, "paths": 381}, "r²SCAN": {"forms": 1, "paths": 1, "further_tops_looked_at": 4}}, "forms": [{"form": "A", "Cu_atom_farthest_off_a_site": {"neighbours_A": {"Cu": [2.1, 2.23, 2.23, 2.23, 2.23, 2.5, 2.64, 2.64, 2.64, 2.64]}, "next_atom_beyond_those_A": 3.61, "Voronoi_volume_A3": 10.1, "from_the_nearest_Cu_site_A": 1.05, "Bader_charge_e": -0.12}, "host_atoms_well_off_their_sites": 2, "over_the_lowest_form_eV": {"r²SCAN": 0.0}}], "formation_energy_eV": {"r²SCAN": 3.5, "PBEsol": 3.63, "RPBE": 3.05}, "main_hops": [{"hop": 1, "between_forms": ["A", "A"], "atoms_that_move_A": [["Cu", 1.7], ["Cu", 1.7], ["Cu", 1.02], ["Cu", 1.01]], "Cu_at_the_top": {"neighbours_A": {"Cu": [2.13, 2.14, 2.21, 2.21, 2.32, 2.32, 2.59, 2.59]}, "next_atom_beyond_those_A": 3.11, "Voronoi_volume_A3": 10.1, "Bader_charge_e": -0.12}, "top_over_its_two_ends_eV": {"r²SCAN": [0.13, 0.13]}, "top_over_the_lowest_form_eV": {"r²SCAN": 0.13}}], "lowest_route_in_any_direction": {"hops_in_a_repeat": 2, "repeat_A": 7.15, "highest_hop": 1, "migration_barrier_eV": {"r²SCAN": 0.13, "PBEsol": 0.14, "RPBE": 0.12}}}], "at_the_interface": [{"defect": "the Cu vacancy", "searched": {"PET-MAD": {"starts": 41, "forms": 9, "paths": 44}, "r²SCAN": {"forms": 8, "paths": 3, "further_tops_looked_at": 1}}, "forms": [{"form": "A", "emptiest_Cu_site_before_it_was_emptied": {"height_A": 0.73, "neighbours_A": {"O": [1.81, 1.82]}, "next_atom_beyond_those_A": 2.44, "Voronoi_volume_A3": 13.3}, "nearest_atom_to_that_site_now_A": 1.39, "over_the_lowest_form_eV": {"r²SCAN": 0.0}}, {"form": "B", "emptiest_Cu_site_before_it_was_emptied": {"height_A": -1.36, "neighbours_A": {"Cu": [2.43, 2.43, 2.46, 2.46, 2.48, 2.53, 2.53, 2.55, 2.55, 2.58]}, "next_atom_beyond_those_A": 3.14, "Voronoi_volume_A3": 12.9}, "nearest_atom_to_that_site_now_A": 2.31, "over_the_lowest_form_eV": {"r²SCAN": 0.29}}, {"form": "C", "emptiest_Cu_site_before_it_was_emptied": {"height_A": -1.36, "neighbours_A": {"Cu": [2.43, 2.43, 2.44, 2.46, 2.48, 2.53, 2.53, 2.55, 2.55, 2.58]}, "next_atom_beyond_those_A": 3.12, "Voronoi_volume_A3": 12.8}, "nearest_atom_to_that_site_now_A": 2.26, "over_the_lowest_form_eV": {"r²SCAN": 0.29}}, {"form": "D", "emptiest_Cu_site_before_it_was_emptied": {"height_A": -1.12, "neighbours_A": {"O": [2.05]}, "next_atom_beyond_those_A": 2.52, "Voronoi_volume_A3": 11.9}, "nearest_atom_to_that_site_now_A": 2.35, "over_the_lowest_form_eV": {"r²SCAN": 0.67}}, {"form": "E", "emptiest_Cu_site_before_it_was_emptied": {"height_A": -1.14, "neighbours_A": {"O": [2.03]}, "next_atom_beyond_those_A": 2.52, "Voronoi_volume_A3": 11.7}, "nearest_atom_to_that_site_now_A": 2.11, "over_the_lowest_form_eV": {"r²SCAN": 0.71}}, {"form": "F", "emptiest_Cu_site_before_it_was_emptied": {"height_A": -3.34, "neighbours_A": {"Cu": [2.46, 2.46, 2.49, 2.5, 2.5, 2.5, 2.51, 2.53, 2.53, 2.56, 2.56, 2.65]}, "next_atom_beyond_those_A": 3.52, "Voronoi_volume_A3": 11.3}, "nearest_atom_to_that_site_now_A": 2.3, "over_the_lowest_form_eV": {"r²SCAN": 0.74}}, {"form": "G", "emptiest_Cu_site_before_it_was_emptied": {"height_A": -3.32, "neighbours_A": {"Cu": [2.43, 2.43, 2.48, 2.49, 2.51, 2.51, 2.51, 2.53, 2.53, 2.57, 2.58, 2.63]}, "next_atom_beyond_those_A": 3.52, "Voronoi_volume_A3": 11.2}, "nearest_atom_to_that_site_now_A": 2.28, "over_the_lowest_form_eV": {"r²SCAN": 0.79}}, {"form": "H", "emptiest_Cu_site_before_it_was_emptied": {"height_A": -3.26, "neighbours_A": {"Cu": [2.43, 2.48, 2.49, 2.52, 2.54, 2.54, 2.55, 2.56, 2.56, 2.56, 2.58, 2.58]}, "next_atom_beyond_those_A": 3.43, "Voronoi_volume_A3": 11.5}, "nearest_atom_to_that_site_now_A": 2.22, "over_the_lowest_form_eV": {"r²SCAN": 0.83}}], "formation_energy_eV": {"r²SCAN": 0.25, "PBEsol": 0.08, "RPBE": 0.38}, "main_hops": [{"hop": 1, "between_forms": ["A", "C"], "atoms_that_move_A": [["Cu", 1.94]], "Cu_at_the_top": {"height_A": 0.11, "neighbours_A": {"O": [1.88, 1.89]}, "next_atom_beyond_those_A": 2.4, "Voronoi_volume_A3": 15.1, "Bader_charge_e": 0.63}, "top_over_its_two_ends_eV": {"r²SCAN": [0.38, 0.1]}, "top_over_the_lowest_form_eV": {"r²SCAN": 0.38}}, {"hop": 2, "between_forms": ["A", "B"], "atoms_that_move_A": [["Cu", 2.12]], "Cu_at_the_top": {"height_A": 0.09, "neighbours_A": {"O": [1.87, 1.9]}, "next_atom_beyond_those_A": 2.39, "Voronoi_volume_A3": 14.8, "Bader_charge_e": 0.63}, "top_over_its_two_ends_eV": {"r²SCAN": [0.41, 0.13]}, "top_over_the_lowest_form_eV": {"r²SCAN": 0.41}}, {"hop": 3, "between_forms": ["B", "C"], "atoms_that_move_A": [["Cu", 2.44]], "Cu_at_the_top": {"height_A": -1.21, "neighbours_A": {"Cu": [2.32, 2.32, 2.39, 2.62, 2.63, 2.89]}, "next_atom_beyond_those_A": 3.0, "Voronoi_volume_A3": 16.3, "Bader_charge_e": 0.06}, "top_over_its_two_ends_eV": {"r²SCAN": [0.61, 0.61]}, "top_over_the_lowest_form_eV": {"r²SCAN": 0.89}}], "lowest_route_along_[-101]": {"hops_in_a_repeat": 3, "repeat_A": {"[-101]": 2.53, "[1-21]": 4.38}, "highest_hop": 3, "migration_barrier_eV": {"r²SCAN": 0.89, "PBEsol": 1.1, "RPBE": 0.6}}, "lowest_route_along_[1-21]": {"hops_in_a_repeat": 3, "repeat_A": {"[-101]": 2.53, "[1-21]": 4.38}, "highest_hop": 3, "migration_barrier_eV": {"r²SCAN": 0.89, "PBEsol": 1.1, "RPBE": 0.6}}}, {"defect": "the Cu interstitial", "searched": {"PET-MAD": {"starts": 157, "forms": 9, "paths": 34}, "r²SCAN": {"forms": 8, "paths": 4}}, "forms": [{"form": "A", "Cu_atom_farthest_off_a_site": {"height_A": 0.5, "neighbours_A": {"O": [1.97, 2.42, 2.46], "Cu": [2.35, 2.38, 2.52, 2.52]}, "next_atom_beyond_those_A": 2.8, "Voronoi_volume_A3": 12.3, "from_the_nearest_Cu_site_A": 2.15, "Bader_charge_e": 0.43}, "host_atoms_well_off_their_sites": 1, "over_the_lowest_form_eV": {"r²SCAN": 0.0}}, {"form": "B", "Cu_atom_farthest_off_a_site": {"height_A": 0.53, "neighbours_A": {"O": [1.98, 2.32, 2.48], "Cu": [2.36, 2.36, 2.51, 2.55]}, "next_atom_beyond_those_A": 2.81, "Voronoi_volume_A3": 12.3, "from_the_nearest_Cu_site_A": 2.17, "Bader_charge_e": 0.45}, "host_atoms_well_off_their_sites": 3, "over_the_lowest_form_eV": {"r²SCAN": 0.1}}, {"form": "C", "Cu_atom_farthest_off_a_site": {"height_A": 0.35, "neighbours_A": {"O": [1.9, 1.91]}, "next_atom_beyond_those_A": 2.28, "Voronoi_volume_A3": 12.9, "from_the_nearest_Cu_site_A": 1.89, "Bader_charge_e": 0.5}, "host_atoms_well_off_their_sites": 3, "over_the_lowest_form_eV": {"r²SCAN": 0.17}}, {"form": "D", "Cu_atom_farthest_off_a_site": {"height_A": 0.37, "neighbours_A": {"O": [1.91, 1.91]}, "next_atom_beyond_those_A": 2.28, "Voronoi_volume_A3": 12.9, "from_the_nearest_Cu_site_A": 1.96, "Bader_charge_e": 0.5}, "host_atoms_well_off_their_sites": 4, "over_the_lowest_form_eV": {"r²SCAN": 0.21}}, {"form": "E", "Cu_atom_farthest_off_a_site": {"height_A": 0.58, "neighbours_A": {"O": [1.95, 2.25, 2.44], "Cu": [2.36, 2.37, 2.49, 2.56]}, "next_atom_beyond_those_A": 2.87, "Voronoi_volume_A3": 12.4, "from_the_nearest_Cu_site_A": 2.19, "Bader_charge_e": 0.5}, "host_atoms_well_off_their_sites": 2, "over_the_lowest_form_eV": {"r²SCAN": 0.52}}, {"form": "F", "Cu_atom_farthest_off_a_site": {"height_A": 0.59, "neighbours_A": {"O": [1.96, 2.24, 2.42], "Cu": [2.36, 2.38, 2.48, 2.56]}, "next_atom_beyond_those_A": 2.88, "Voronoi_volume_A3": 12.3, "from_the_nearest_Cu_site_A": 2.11, "Bader_charge_e": 0.49}, "host_atoms_well_off_their_sites": 8, "over_the_lowest_form_eV": {"r²SCAN": 0.58}}, {"form": "G", "Cu_atom_farthest_off_a_site": {"height_A": 0.52, "neighbours_A": {"O": [1.96]}, "next_atom_beyond_those_A": 2.37, "Voronoi_volume_A3": 12.4, "from_the_nearest_Cu_site_A": 2.13, "Bader_charge_e": 0.42}, "host_atoms_well_off_their_sites": 3, "over_the_lowest_form_eV": {"r²SCAN": 1.13}}, {"form": "H", "Cu_atom_farthest_off_a_site": {"height_A": 0.09, "neighbours_A": {"O": [1.98, 1.99]}, "next_atom_beyond_those_A": 2.21, "Voronoi_volume_A3": 11.8, "from_the_nearest_Cu_site_A": 1.65, "Bader_charge_e": 0.37}, "host_atoms_well_off_their_sites": 1, "over_the_lowest_form_eV": {"r²SCAN": 1.32}}], "formation_energy_eV": {"r²SCAN": 0.54, "PBEsol": 0.57, "RPBE": 0.74}, "main_hops": [{"hop": 1, "between_forms": ["A", "C"], "atoms_that_move_A": [["Cu", 1.52]], "Cu_at_the_top": {"height_A": 0.42, "neighbours_A": {"O": [1.92, 1.93]}, "next_atom_beyond_those_A": 2.29, "Voronoi_volume_A3": 12.5, "Bader_charge_e": 0.51}, "top_over_its_two_ends_eV": {"r²SCAN": [0.22, 0.05]}, "top_over_the_lowest_form_eV": {"r²SCAN": 0.22}}, {"hop": 2, "between_forms": ["C", "D"], "atoms_that_move_A": [["O", 0.93], ["O", 0.9], ["O", 0.81]], "O_at_the_top": {"height_A": 3.08, "neighbours_A": {"Si": [1.6, 1.6]}, "next_atom_beyond_those_A": 2.51, "Voronoi_volume_A3": 16.1, "Bader_charge_e": -1.7}, "top_over_its_two_ends_eV": {"r²SCAN": [0.06, 0.02]}, "top_over_the_lowest_form_eV": {"r²SCAN": 0.23}}, {"hop": 3, "between_forms": ["B", "D"], "atoms_that_move_A": [["Cu", 1.23], ["O", 0.83]], "Cu_at_the_top": {"height_A": 0.42, "neighbours_A": {"O": [1.93, 1.94]}, "next_atom_beyond_those_A": 2.29, "Voronoi_volume_A3": 12.5, "Bader_charge_e": 0.5}, "top_over_its_two_ends_eV": {"r²SCAN": [0.18, 0.07]}, "top_over_the_lowest_form_eV": {"r²SCAN": 0.28}}, {"hop": 4, "between_forms": ["A", "B"], "atoms_that_move_A": [["Cu", 1.99], ["O", 1.14], ["O", 1.12], ["O", 1.0], ["O", 0.99], ["O", 0.94], ["O", 0.88], ["O", 0.8]], "Cu_at_the_top": {"height_A": 0.52, "neighbours_A": {"O": [2.15, 2.33, 2.8], "Cu": [2.33, 2.39, 2.49, 2.49, 2.72], "Si": [2.64]}, "next_atom_beyond_those_A": 3.03, "Voronoi_volume_A3": 12.8, "Bader_charge_e": 0.36}, "top_over_its_two_ends_eV": {"r²SCAN": [0.43, 0.33]}, "top_over_the_lowest_form_eV": {"r²SCAN": 0.43}}], "lowest_route_along_[-101]": {"hops_in_a_repeat": 4, "repeat_A": {"[-101]": 2.53, "[1-21]": 4.38}, "highest_hop": 4, "migration_barrier_eV": {"r²SCAN": 0.43, "PBEsol": 0.42, "RPBE": 0.31}}, "lowest_route_along_[1-21]": {"hops_in_a_repeat": 4, "repeat_A": {"[-101]": 2.53, "[1-21]": 4.38}, "highest_hop": 4, "migration_barrier_eV": {"r²SCAN": 0.43, "PBEsol": 0.42, "RPBE": 0.31}}}], "result": {"in the perfect crystal": {"carried_in_r²SCAN_by": "the Cu vacancy", "activation_energy_eV": {"r²SCAN": 1.96, "PBEsol": 2.07, "RPBE": 1.69}}, "along [-101]": {"carried_in_r²SCAN_by": "the Cu interstitial", "activation_energy_eV": {"r²SCAN": 0.97, "PBEsol": 0.99, "RPBE": 0.98}}, "along [1-21]": {"carried_in_r²SCAN_by": "the Cu interstitial", "activation_energy_eV": {"r²SCAN": 0.97, "PBEsol": 0.99, "RPBE": 0.98}}, "easiest_direction_less_the_perfect_crystal_eV": {"r²SCAN": -0.99, "PBEsol": -1.08, "RPBE": -0.72}, "agreement": "The methods agree on the sign. In r²SCAN, PBEsol and RPBE the activation energy is lower along the interface. They span 0.36 eV, or 33% of the largest.", "log10_rates": {"about": "The common logarithm of (kT/h) exp(−E/kT), per second, with that activation energy as E. The prefactor is assumed, and entropies and correlation are left out, so it may be off by a few powers of ten.", "at_100_C": {"easiest direction": {"r²SCAN": -0.2, "PBEsol": -0.5, "RPBE": -0.3, "spread": 0.3}, "perfect crystal": {"r²SCAN": -13.6, "PBEsol": -15.1, "RPBE": -9.9, "spread": 5.2}}, "at_400_C": {"easiest direction": {"r²SCAN": 5.9, "PBEsol": 5.7, "RPBE": 5.8, "spread": 0.2}, "perfect crystal": {"r²SCAN": -1.5, "PBEsol": -2.4, "RPBE": 0.5, "spread": 2.9}}}}, "structures": {"of": "the Cu interstitial, at the interface, relaxed in r²SCAN", "cell_A": [[7.585, 4.3792, 0.0], [-7.585, 4.3792, 0.0], [0.9284, 1.6236, 25.1475]], "interface_at_z_A": 12.57, "symbols": "Si Si Si O O O O O O Cu Cu Cu Cu Cu Cu Cu Cu Cu Cu Cu Cu O O O O O O Si Si Si O O O O O O Si Si Si O O O O O O Si Si Si O O O O O O Si Si Si O O O O O O Cu Cu Cu Cu Cu Cu Cu Cu Cu Cu Cu Cu Cu Cu Cu Cu Cu Cu Cu Cu Cu Cu Cu Cu Cu Cu Cu Cu Cu Cu Cu Cu Cu Cu Cu Cu Cu Cu Cu Cu Cu Cu Cu Cu Cu Cu Cu Cu Cu Cu Cu Cu Cu Cu Cu Cu Cu Cu Cu Cu Cu Cu Cu Cu Cu Cu Cu Cu Cu Cu Cu Cu Cu Cu Cu Cu", "lowest_form_A": [[4.91, 5.27, 21.64], [2.38, 0.89, 21.64], [7.44, 0.89, 21.64], [4.43, 3.96, 22.44], [1.9, 8.34, 22.44], [6.96, -0.42, 22.44], [2.57, 2.06, 22.78], [7.63, 2.06, 22.78], [5.1, 6.44, 22.78], [5.28, -0.58, 23.81], [3.96, 1.52, 24.16], [1.36, 1.56, 24.25], [7.8, -0.66, 24.17], [6.41, 1.56, 24.25], [2.75, 3.8, 23.81], [1.43, 5.9, 24.16], [7.81, 3.8, 23.81], [5.28, 3.72, 24.17], [3.88, 5.94, 24.25], [2.75, 8.1, 24.17], [6.49, 5.9, 24.16], [2.52, 4.22, 13.4], [7.53, 4.13, 13.37], [5.16, -0.08, 13.43], [4.46, 2.41, 14.1], [2.08, 6.77, 13.6], [7.05, -2.07, 13.61], [5.04, 1.0, 14.64], [2.51, 5.46, 14.45], [7.53, 5.37, 14.41], [3.99, 5.68, 15.08], [1.49, 1.21, 15.0], [6.51, 1.26, 15.24], [3.96, 0.45, 15.73], [1.47, 5.1, 15.65], [6.52, 5.04, 15.64], [5.04, 5.31, 16.26], [2.48, 0.87, 16.27], [7.61, 0.89, 16.36], [4.54, 3.98, 17.01], [1.89, 8.34, 17.02], [7.15, -0.49, 17.05], [2.6, 2.17, 17.21], [7.65, 2.09, 17.43], [5.14, 6.55, 17.29], [3.52, 3.24, 18.03], [0.97, 7.6, 18.12], [6.08, -1.16, 18.07], [2.54, 4.34, 18.71], [7.58, 4.31, 18.79], [5.12, -0.03, 18.71], [4.4, 2.47, 19.13], [1.95, 6.9, 19.19], [6.93, -1.91, 19.21], [4.92, 1.12, 19.84], [2.4, 5.49, 19.85], [7.44, 5.49, 19.89], [3.84, 5.73, 20.52], [1.3, 1.38, 20.54], [6.34, 1.39, 20.55], [3.81, 0.64, 20.91], [1.28, 5.02, 20.91], [6.36, 5.01, 20.98], [5.52, -2.95, 1.0], [4.25, -0.79, 0.99], [1.75, -0.78, 1.07], [0.5, 1.44, 1.02], [6.8, -0.78, 1.07], [2.99, 1.43, 1.0], [1.72, 3.59, 0.99], [0.47, 5.81, 1.0], [5.55, 1.44, 1.01], [4.28, 3.6, 1.07], [3.03, 5.82, 1.02], [6.78, 3.59, 0.99], [6.78, 5.09, 3.07], [5.51, -1.48, 3.08], [3.0, 7.28, 3.1], [1.73, 0.72, 3.08], [0.47, 2.9, 3.1], [4.25, 0.71, 3.06], [2.98, 2.91, 3.07], [1.72, 5.09, 3.06], [6.78, 0.72, 3.08], [5.53, 2.91, 3.1], [4.26, 5.1, 3.08], [0.45, 7.28, 3.08], [0.45, 8.77, 5.14], [6.76, -2.18, 5.14], [4.25, 6.57, 5.16], [2.98, 0.01, 5.14], [1.72, 2.2, 5.14], [5.5, 0.01, 5.13], [4.23, 2.2, 5.12], [2.97, 4.39, 5.13], [0.44, 4.39, 5.14], [6.78, 2.2, 5.15], [5.51, 4.39, 5.15], [1.71, 6.57, 5.14], [1.7, 8.05, 7.2], [0.43, 1.49, 7.19], [5.5, 5.87, 7.25], [4.23, -0.72, 7.21], [2.96, 1.49, 7.2], [6.73, -0.7, 7.19], [5.48, 1.49, 7.17], [4.23, 3.68, 7.17], [1.69, 3.69, 7.19], [0.43, 5.87, 7.24], [6.78, 3.69, 7.21], [2.96, 5.86, 7.21], [2.94, 7.34, 9.27], [1.66, 0.76, 9.22], [6.77, 5.18, 9.33], [5.5, -1.41, 9.34], [4.23, 2.28, 11.17], [0.38, 2.98, 9.21], [6.69, 0.78, 9.24], [5.49, 2.98, 9.19], [2.93, 2.99, 9.21], [1.7, 5.18, 9.31], [0.45, 7.35, 9.33], [4.19, 5.14, 9.26], [4.18, 6.59, 11.24], [2.9, 0.12, 11.24], [0.4, 8.8, 11.42], [6.7, -2.12, 11.51], [5.43, 0.08, 11.44], [1.6, 2.24, 11.15], [0.35, 4.47, 11.19], [6.71, 2.23, 11.23], [2.88, 1.85, 13.08], [2.92, 4.39, 11.4], [1.69, 6.63, 11.51], [5.43, 4.44, 11.22], [5.9, 3.3, 13.35], [3.57, 7.78, 13.32], [0.89, 3.39, 13.3], [4.22, 0.76, 9.23]], "top_of_the_easiest_route_A": [[4.91, 5.27, 21.64], [2.38, 0.89, 21.64], [7.44, 0.89, 21.64], [4.43, 3.96, 22.44], [1.9, 8.34, 22.44], [6.96, -0.42, 22.44], [2.57, 2.06, 22.78], [7.63, 2.06, 22.78], [5.1, 6.44, 22.78], [5.28, -0.58, 23.81], [3.96, 1.52, 24.16], [1.36, 1.56, 24.25], [7.8, -0.66, 24.17], [6.41, 1.56, 24.25], [2.75, 3.8, 23.81], [1.43, 5.9, 24.16], [7.81, 3.8, 23.81], [5.28, 3.72, 24.17], [3.88, 5.94, 24.25], [2.75, 8.1, 24.17], [6.49, 5.9, 24.16], [2.59, 4.1, 13.42], [7.74, 4.12, 13.66], [5.2, -0.22, 13.46], [4.62, 2.33, 13.52], [2.1, 6.65, 13.48], [7.03, -2.1, 13.57], [4.99, 1.05, 14.43], [2.44, 5.37, 14.41], [7.43, 5.44, 14.55], [3.84, 5.71, 15.17], [1.33, 1.41, 15.2], [6.37, 1.4, 15.22], [3.83, 0.71, 15.53], [1.3, 5.05, 15.52], [6.37, 5.12, 15.7], [4.9, 5.35, 16.34], [2.44, 0.95, 16.31], [7.49, 0.93, 16.28], [4.46, 3.97, 17.03], [1.96, 8.33, 16.98], [7.0, -0.45, 16.97], [2.58, 2.13, 17.39], [7.67, 2.11, 17.36], [5.0, 6.58, 17.37], [3.5, 3.25, 18.11], [0.99, 7.62, 18.08], [6.01, -1.12, 18.07], [2.52, 4.37, 18.73], [7.61, 4.36, 18.72], [5.09, 0.03, 18.72], [4.42, 2.55, 19.22], [1.92, 6.92, 19.18], [6.94, -1.88, 19.15], [4.92, 1.15, 19.87], [2.39, 5.53, 19.86], [7.44, 5.51, 19.85], [3.83, 5.76, 20.54], [1.29, 1.38, 20.54], [6.36, 1.4, 20.55], [3.82, 0.64, 20.92], [1.29, 5.04, 20.93], [6.34, 5.02, 20.92], [5.54, -2.98, 1.0], [4.27, -0.82, 0.98], [1.76, -0.81, 1.07], [0.51, 1.42, 1.02], [6.81, -0.81, 1.07], [3.01, 1.4, 1.0], [1.74, 3.56, 0.98], [0.48, 5.78, 1.0], [5.57, 1.42, 1.02], [4.29, 3.57, 1.07], [3.04, 5.8, 1.02], [6.8, 3.56, 0.98], [6.81, 5.04, 3.06], [5.54, -1.53, 3.08], [3.03, 7.23, 3.1], [1.76, 0.67, 3.08], [0.5, 2.85, 3.1], [4.28, 0.66, 3.06], [3.01, 2.85, 3.08], [1.76, 5.04, 3.06], [6.81, 0.67, 3.08], [5.56, 2.85, 3.1], [4.28, 5.05, 3.08], [0.48, 7.23, 3.08], [0.49, 8.69, 5.13], [6.8, -2.26, 5.13], [4.29, 6.5, 5.15], [3.02, -0.07, 5.14], [1.76, 2.12, 5.15], [5.55, -0.07, 5.13], [4.28, 2.12, 5.13], [3.02, 4.31, 5.13], [0.49, 4.31, 5.14], [6.82, 2.12, 5.15], [5.55, 4.32, 5.15], [1.75, 6.49, 5.13], [1.75, 7.95, 7.17], [0.48, 1.39, 7.18], [5.54, 5.77, 7.23], [4.29, -0.8, 7.2], [3.03, 1.39, 7.21], [6.8, -0.8, 7.19], [5.55, 1.39, 7.18], [4.28, 3.57, 7.19], [1.76, 3.58, 7.21], [0.5, 5.76, 7.22], [6.82, 3.58, 7.22], [3.02, 5.76, 7.18], [3.01, 7.2, 9.2], [1.73, 0.64, 9.2], [6.81, 5.06, 9.29], [5.56, -1.52, 9.31], [4.24, 2.1, 11.48], [0.47, 2.84, 9.22], [6.78, 0.64, 9.24], [5.53, 2.84, 9.24], [3.04, 2.85, 9.3], [1.77, 5.04, 9.3], [0.51, 7.22, 9.28], [4.25, 5.01, 9.24], [4.26, 6.44, 11.19], [3.01, -0.11, 11.14], [0.43, 8.65, 11.34], [6.79, -2.28, 11.48], [5.52, -0.1, 11.43], [1.72, 2.07, 11.18], [0.44, 4.3, 11.19], [6.78, 2.08, 11.2], [2.02, 0.67, 13.1], [2.98, 4.28, 11.42], [1.73, 6.49, 11.43], [5.5, 4.3, 11.21], [6.2, 3.23, 13.3], [3.68, 7.58, 13.3], [1.02, 3.19, 13.28], [4.31, 0.68, 9.28]]}, "notes_on_the_results": {"doubts": ["For the Cu interstitial, at the interface: its highest hop along [-101] moves 8 atoms at once, by 8.9 Å in all, in a cell only 8.8 Å wide, so its barrier may depend on that width.", "For the Cu interstitial, at the interface: its highest hop along [1-21] moves 8 atoms at once, by 8.9 Å in all, in a cell only 8.8 Å wide, so its barrier may depend on that width."]}, "run_times": ["search for forms and paths on the learned potential PET-MAD, 2 runs (137 to 139 atoms): 612 to 1,436 s each on 16 vCPUs (Intel Xeon).", "r²SCAN relaxations of forms, paths and saddles in the DFT code, 22 runs (107 to 139 atoms): 61 to 2,591 s each on 8 vCPUs (AMD EPYC, Intel Xeon).", "search for forms and paths on the learned potential PET-MAD, 11 runs (107 to 139 atoms): 2 to 1,938 s each on 8 vCPUs (AMD EPYC, Intel Xeon).", "r²SCAN single point, with a search for lower electronic states, in the DFT code, 26 runs (109 to 139 atoms): 36 to 61 s each on one H200.", "PBEsol stresses of the perfect crystal, for its lattice, in the DFT code (1 atoms): 4 s on 16 vCPUs (AMD EPYC).", "PBEsol single point, with a search for lower electronic states, in the DFT code, 7 runs (109 to 139 atoms): 23 to 27 s each on one H200.", "RPBE stresses of the perfect crystal, for its lattice, in the DFT code (1 atoms): 5 s on 16 vCPUs (AMD EPYC).", "RPBE single point, with a search for lower electronic states, in the DFT code, 7 runs (109 to 139 atoms): 25 to 27 s each on one H200.", "r²SCAN single point, with a search for lower electronic states, in the DFT code, 3 runs (107 to 108 atoms): 441 to 621 s each on 16 vCPUs (AMD EPYC).", "PBEsol single point, with a search for lower electronic states, in the DFT code, 3 runs (107 to 108 atoms): 237 to 329 s each on 16 vCPUs (AMD EPYC, Intel Xeon).", "RPBE single point, with a search for lower electronic states, in the DFT code, 3 runs (107 to 108 atoms): 248 to 298 s each on 16 vCPUs (AMD EPYC)."]}